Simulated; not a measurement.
{"series": "The 180° wall on (010), with the tetragonal pattern kept and the polar layers shifted by half a cell, moving so that each oxygen stays within its own tetrahedron of cations, in bulk ZrO₂ that is strained across its polar axis", "what_changes": "the strain along b", "about": "These values are gathered from the members' own records, and the series may have further members that aren't given here. A pair of members is compared in the methods that have both. The methods disagree on it if two put it in opposite orders, each by more than any stated margin, and it's otherwise too close to tell if one is within that margin. Signs are counted likewise. A percentage is null where the mean size is within the margin. Agreement between methods doesn't show that they're right.", "quantities": [{"quantity": "the wall's energy, in mJ/m²", "methods_and_checks": ["Plane-wave PAW DFT at 0 K in the DFT code. r²SCAN+rVV10, r²SCAN and PBEsol each have their own structures, and the LDA and HSE06 are single points on the first's, scaled to their own lattices. No directly measured wall energy was found to check these against."], "members": [{"member": "−3%", "r²SCAN+rVV10": 368.2, "r²SCAN": 342.8, "PBEsol": 346.9, "LDA": 364.8, "HSE06": 328.1}, {"member": "−1.5%", "r²SCAN+rVV10": 316.5, "r²SCAN": 293.8, "PBEsol": 299.8, "LDA": 317.3, "HSE06": 282.9}, {"member": "0%", "r²SCAN+rVV10": 277.3, "r²SCAN": 256.5, "PBEsol": 264.5, "LDA": 282.7, "HSE06": 248.6}, {"member": "+3%", "r²SCAN+rVV10": 228.1, "r²SCAN": 208.6, "PBEsol": 221.0, "LDA": 243.1, "HSE06": 205.3}], "agreement": {"margin": 2.0, "all methods": {"on_each_member's_sign": {"agree": 4, "disagree": 0}, "on_each_pair's_order": {"agree": 6, "disagree": 0}}, "r²SCAN against r²SCAN+rVV10": {"on_each_member's_sign": {"agree": 4, "disagree": 0}, "on_each_pair's_order": {"agree": 6, "disagree": 0}, "mean_difference": -22.1, "mean_absolute_difference_as_percent_of_the_mean_size": 7.4, "mean_absolute_difference_in_changes_between_members_as_percent_of_their_mean_size": 4.3}, "PBEsol against r²SCAN+rVV10": {"on_each_member's_sign": {"agree": 4, "disagree": 0}, "on_each_pair's_order": {"agree": 6, "disagree": 0}, "mean_difference": -14.5, "mean_absolute_difference_as_percent_of_the_mean_size": 4.9, "mean_absolute_difference_in_changes_between_members_as_percent_of_their_mean_size": 10.1}, "LDA against r²SCAN+rVV10": {"on_each_member's_sign": {"agree": 4, "disagree": 0}, "on_each_pair's_order": {"agree": 6, "disagree": 0}, "mean_difference": 4.45, "mean_absolute_difference_as_percent_of_the_mean_size": 2.1, "mean_absolute_difference_in_changes_between_members_as_percent_of_their_mean_size": 13.0}, "HSE06 against r²SCAN+rVV10": {"on_each_member's_sign": {"agree": 4, "disagree": 0}, "on_each_pair's_order": {"agree": 6, "disagree": 0}, "mean_difference": -31.3, "mean_absolute_difference_as_percent_of_the_mean_size": 10.5, "mean_absolute_difference_in_changes_between_members_as_percent_of_their_mean_size": 12.4}}}, {"quantity": "the barrier to one step of the whole wall, in mJ/m²", "methods_and_checks": ["Plane-wave PAW DFT at 0 K in the DFT code. r²SCAN+rVV10, r²SCAN and PBEsol each have their own structures, and the LDA and HSE06 are single points on the first's, scaled to their own lattices. These barriers are for a periodic cell, and none has been checked against a measurement. In AlN eight defects' effects on one changed by 100% of their mean size, on average, in a cell of twice the area."], "members": [{"member": "−3%", "r²SCAN+rVV10": 69.8, "r²SCAN": 70.7, "PBEsol": 69.7, "LDA": 56.5, "HSE06": 72.1}, {"member": "−1.5%", "r²SCAN+rVV10": 55.3, "r²SCAN": 58.2, "PBEsol": 57.1, "LDA": 42.7, "HSE06": 62.4}, {"member": "0%", "r²SCAN+rVV10": 48.1, "r²SCAN": 51.0, "PBEsol": 51.6, "LDA": 43.1, "HSE06": 54.0}, {"member": "+3%", "r²SCAN+rVV10": 49.5, "r²SCAN": 52.2, "PBEsol": 54.9, "LDA": 46.9, "HSE06": 61.7}], "agreement": {"margin": 2.0, "all methods": {"on_each_member's_sign": {"agree": 4, "disagree": 0}, "on_each_pair's_order": {"agree": 3, "disagree": 1, "too_close_to_tell": 2}}, "r²SCAN against r²SCAN+rVV10": {"on_each_member's_sign": {"agree": 4, "disagree": 0}, "on_each_pair's_order": {"agree": 5, "disagree": 0, "too_close_to_tell": 1}, "mean_difference": 2.35, "mean_absolute_difference_as_percent_of_the_mean_size": 4.2, "mean_absolute_difference_in_changes_between_members_as_percent_of_their_mean_size": 8.7}, "PBEsol against r²SCAN+rVV10": {"on_each_member's_sign": {"agree": 4, "disagree": 0}, "on_each_pair's_order": {"agree": 5, "disagree": 0, "too_close_to_tell": 1}, "mean_difference": 2.65, "mean_absolute_difference_as_percent_of_the_mean_size": 4.8, "mean_absolute_difference_in_changes_between_members_as_percent_of_their_mean_size": 25.7}, "LDA against r²SCAN+rVV10": {"on_each_member's_sign": {"agree": 4, "disagree": 0}, "on_each_pair's_order": {"agree": 3, "disagree": 1, "too_close_to_tell": 2}, "mean_difference": -8.37, "mean_absolute_difference_as_percent_of_the_mean_size": 15.0, "mean_absolute_difference_in_changes_between_members_as_percent_of_their_mean_size": 56.0}, "HSE06 against r²SCAN+rVV10": {"on_each_member's_sign": {"agree": 4, "disagree": 0}, "on_each_pair's_order": {"agree": 4, "disagree": 0, "too_close_to_tell": 2}, "mean_difference": 6.88, "mean_absolute_difference_as_percent_of_the_mean_size": 12.3, "mean_absolute_difference_in_changes_between_members_as_percent_of_their_mean_size": 43.6}}}]}